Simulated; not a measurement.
{"formula": "FrInO2", "space_group": "I-42d", "property": "band gap", "method": {"name": "HSE06, without phonons or spin–orbit coupling, but for the values that name the coupling", "program": "dft", "known_error": "In our tests on 31 oxides and halides of Zn, Cd, Ga, In, Ge, Sn or Sb, HSE06's gap was nearly always narrower than the measured one, by 0.55 eV on average."}, "notes": ["The change that spin–orbit coupling makes to the gap is from HSE06 made self-consistent with it.", "The remaining notes are on the crystal's structure and ground state.", "Nearly all the compounds of Fr from which the hull is built are copies of like elements' compounds, so a missing competing phase is likelier than usual."], "values": {"band_gap_eV": 3.09, "gap_type": "direct", "valence_top_at": "Γ", "conduction_bottom_at": "Γ", "least_direct_gap_eV": 3.09, "band_gap_with_spin_orbit_eV": 3.07, "least_direct_gap_with_spin_orbit_eV": 3.07}, "structure": {"cell": {"a": 6.4, "c": 8.552}, "sites": [["Fr", "4a", 0, 0, 0], ["In", "4b", 0, 0, 0.5], ["O", "8d", 0.3848, 0.25, 0.125]], "relaxed_in": "r²SCAN", "starting_structure": "a guess, made by putting other elements into another crystal's structure, with its cell estimated from like compounds, by learned potentials and a fit to DFT's volumes"}, "ground_state": {"method": "r²SCAN", "program": "dft", "energy_above_hull_meV_per_atom": 1, "band_gap_eV": 2.23, "band_gap_with_spin_orbit_eV": 2.22, "magnetic_order": "none"}, "run_times": {"this_property": ["HSE06 single point with band energies, 2 runs (8 atoms): 4 s (3×3×3 k-mesh, bands at 1 k-point) and 40 s (75 k-points, bands at 4 k-points) on 16 vCPUs.", "HSE06+SOC single point with band energies (8 atoms, 3×3×3 k-mesh, bands at 1 k-point): 2.0 min on 32 vCPUs (AMD EPYC).", "Together these used 76 vCPU-minutes."]}}